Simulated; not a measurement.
{"material": "Fm-3m Au(111) on I-42d AgGaSe₂(103)", "family": "metals on semiconductors and insulators", "design": {"substrate": "AgGaSe2", "film": "Au", "fit": 1}, "method": "One abrupt interface between two stoichiometric slabs in vacuum, at 0 K, with the film strained to the substrate. Indices are on the axes of each space group's standard setting. Each crystal was relaxed beforehand in r²SCAN+rVV10 in VASP. The learned potential PET-MAD ranked its faces and endings, and with D3 chose the arrangement, and but for magnetic metals and some other magnets set the film's thinning and inner displacements and each slab's far face, which DFT holds as they are. r²SCAN+rVV10 in our DFT code (PAW, 480 eV, dipole correction) relaxed up to 6 Å on each side of the interface, and the same atoms of each slab alone, for up to three pairs of endings. The values are those of the pair with the highest work of separation less the cost of its two cuts, which is the potential's less what the bare slabs gain in DFT. Band edges are those of the unstrained bulk crystals in HSE06, plus any spin–orbit shift from r²SCAN in VASP, lined up by the atoms' potentials in each slab's middle, and followed to the interface along any field there.", "check_against_measurements": {"summary": "The barriers were compared with published measurements on 249 pairs, whatever face was measured and with a pair's two barriers related by its measured gap, and were 0.45 eV off for electrons and 0.53 for holes (root mean square), with the largest misses on wide gaps. Their differences between two substrates under one metal beat predicting none, though for electrons only narrowly without the gaps of over 5 eV, but those between two metals on one substrate didn't: they were 0.44 eV off against 0.38, though 70% of those measured at 0.2 eV or more had the right sign. The works were compared with those of 62 pairs, mostly from liquid drops on ceramics or glass and then raised by 28% (the median by which the solid metals' calculated surface energies exceed their liquids' measured surface tensions), and were 0.76 J/m² too high on average, most of all on nitrides, SiC and diamond, and their differences were worse than predicting none (1.04 against 0.54 J/m²). The dipole is unchecked. Where two metals' barriers were calculated to differ by 0.65 eV or more, the measured difference was typically a third of that, so a ranking of metals is the calculation's, and may not hold in real contacts. The 25 electron barriers that were calculated at 0.6 eV or less, with 1.5 eV or more for holes, were 0.5 eV too low on average. About a fifth of the library was added after this comparison: most of its magnets, ordered alloys and semimetals, every crystal of over 24 atoms, and those with Pr, Nd or a noble gas. Eleven electron barriers with those metals, seven of them Cr's, were then 0.77 eV off, or 0.43 without Cr on BN, which was 2.2 eV too low. Three more were stopped unfinished.", "properties": {"electron barrier": {"bar": "missed, with an error in a change of substrate of 0.63 eV, against a bar of 0.40 and 1.31 for predicting no change", "least_change_taken_as_resolved": "0.65 eV"}, "hole barrier": {"bar": "missed, with an error in a change of substrate of 0.80 eV, against a bar of 0.40 and 1.71 for predicting no change", "least_change_taken_as_resolved": "0.8 eV"}}, "failed": {"a barrier's change between two metals on one substrate": "an error of 0.44 eV, against a bar of 0.40 and 0.38 for predicting no change", "work of separation": "an error in a change of 1.04 J/m², against a bar of 0.45 and 0.54 for predicting no change"}}, "warnings": ["Nothing tests how far the two crystals would react in time, or whether this interface could be grown. Other faces, endings or oxygen contents can give very different values."], "caution": "Some of these results are doubtful; see the notes after them.", "substrate": {"formula": "AgGaSe2", "space_group": "I-42d", "lattice_lengths_A": [5.982, 5.982, 10.955], "face": "(103)", "cells_in_the_ending": 1, "outer_planes_before_relaxing": "Se, Ga at 0.5 Å, Se at 0.9 Å, Ga at 1.3 Å", "on_the_relaxed_bare_face": "each element's outermost atom lies at a depth of 0.0 Å for Se, 1.3 Å for Ga and 2.1 Å for Ag", "hse06_gap_eV": 1.39, "r2scan_rvv10_gap_without_spin_orbit_coupling_eV": 0.83, "spin_orbit_coupling_included": true, "bare_ionisation_energy_eV": 6.47, "bare_electron_affinity_eV": 5.08}, "film": {"formula": "Au", "space_group": "Fm-3m", "lattice_lengths_A": [4.112, 4.112, 4.112], "face": "(111)", "cells_in_the_ending": 1, "outer_planes_before_relaxing": "Au, Au at 2.4 Å", "note": "The lattice lengths are the unstrained crystal's, and the bare levels the strained film's.", "bare_work_function_eV": 5.16}, "fit": "8 cells of Au(111) on 1 of AgGaSe₂(103), with [10-1] along [010], in 62.9 Å² and 104 atoms; the film is strained by +4.4% and +2.9% in the plane and −4.7% along its normal", "values": {"electron_barrier_eV": 0.52, "hole_barrier_eV": 0.86, "work_of_separation_J_per_m2": 1.14, "shortest_distance_across_A": 2.45, "interface_dipole_eV": -0.44}, "standard_errors": {"work_of_separation_J_per_m2": 0.01, "electron_barrier_eV": 0.04, "hole_barrier_eV": 0.04, "interface_dipole_eV": 0.25, "shortest_distance_across_A": 0.04}, "definitions": {"electron_barrier_eV": "The substrate's conduction edge less the Fermi level.", "hole_barrier_eV": "The Fermi level less the substrate's valence edge.", "work_of_separation_J_per_m2": "The energy to part the interface into two relaxed slabs, with the film still strained.", "shortest_distance_across_A": "The shortest distance between an atom of the substrate and one of the film.", "interface_dipole_eV": "How far joining raises the film's levels against the substrate's, from where a common vacuum level puts them.", "standard_errors": "Rough allowances for tied endings, a field in a slab, charge in r²SCAN's bands or a semimetal's gap on the k-mesh. They aren't statistical, and leave out the method's own error."}, "search": ["the learned potential PET-MAD, with D3's dispersion, relaxed 32 placings of 2 pairs of endings, and has a work of separation of 1.05 J/m² for this one", "AgGaSe₂ ends, before relaxing and in one cell of its face, in Se, Ga at 0.5 Å, Se at 0.9 Å, Ga at 1.3 Å"], "other_endings": ["in the same DFT with AgGaSe₂ ending in Ag, Se at 0.4 Å, AgSe at 0.9 Å, Ga at 1.6 Å, which ranks 0.03 J/m² behind: electron barrier 0.44 eV, hole barrier 0.94 eV, dipole +0.05 eV and work of separation 1.12 J/m², with a bare ionisation energy of 6.05 eV for AgGaSe₂ and Au–Ga nearest across (its joined cell's furthest atom, of Ag, moved 1.54 Å; less sure, for a rearranged joined cell)", "another pair of endings ties with the first, in this ranking or in the potential's alone, so its values could have come first"], "bonding": "shortest distance across 2.45 Å (Au–Ga, the film's atom first); contacts within 1.17 times their covalent radii and 0.7 Å of both atoms' shortest: Au–Ga 4.8 per nm² at 2.45–2.54 Å, Au–Se 6.4 per nm² at 2.51–2.61 Å", "structure": {"cell_A": [[5.982, 0.0, 0.0], [-2.991, 10.512, 0.0], [0.0, 0.0, 48.0]], "symbols": "Ag Se Ag Se Ga Se Ga Se Ag Se Ag Se Ga Se Ga Se Ag Se Ag Se Ga Se Ga Se Ag Se Ag Se Ga Se Ga Se Ag Se Ag Se Ga Se Ga Se Ag Se Ag Se Ga Se Ga Se Ag Se Ag Se Ga Se Ga Se Ag Se Ag Se Ga Se Ga Se Au Au Au Au Au Au Au Au Au Au Au Au Au Au Au Au Au Au Au Au Au Au Au Au Au Au Au Au Au Au Au Au Au Au Au Au Au Au Au Au", "substrate_atoms": 64, "positions_from_the_learned_potential_A": [[-0.16, 9.8, 7.27], [-2.03, 8.37, 6.52], [-0.58, 6.46, 7.59], [4.46, 4.09, 6.99], [-0.44, 2.61, 8.32], [4.72, 0.37, 8.48], [3.06, 8.79, 8.65], [1.51, 6.95, 9.16], [3.28, 4.88, 9.2], [1.34, 2.98, 9.86], [2.84, 0.86, 10.33], [-1.53, 9.17, 10.6], [0.04, 7.38, 11.03], [-1.34, 5.42, 11.42], [-0.0, 3.46, 11.82], [4.49, 1.62, 12.31], [2.99, 9.99, 12.6], [1.31, 8.0, 12.99], [2.99, 6.01, 13.38], [1.5, 3.86, 13.68], [2.99, 2.03, 14.16], [1.68, 0.04, 14.55], [-0.0, 8.56, 14.94], [-1.5, 6.73, 15.43], [-0.0, 4.58, 15.72], [4.3, 2.59, 16.11], [-0.0, 0.6, 16.5], [1.5, 8.97, 16.79], [2.99, 7.14, 17.28], [1.68, 5.15, 17.67], [2.99, 3.16, 18.06], [1.5, 1.32, 18.54], [-0.0, 9.69, 18.84], [-1.68, 7.7, 19.23], [-0.0, 5.71, 19.62], [4.49, 3.56, 19.91], [-0.0, 1.73, 20.39], [1.68, 10.25, 20.78], [2.99, 8.26, 21.17], [1.5, 6.43, 21.66], [2.99, 4.28, 21.95], [1.31, 2.29, 22.34], [2.99, 0.3, 22.73], [-1.5, 8.67, 23.03], [-0.0, 6.83, 23.51], [-1.31, 4.84, 23.9], [-0.0, 2.85, 24.29], [4.49, 1.02, 24.78], [2.99, 9.39, 25.07], [1.29, 7.41, 25.5], [3.03, 5.45, 25.85], [1.52, 3.31, 26.11], [2.99, 1.47, 26.62], [-1.29, 9.98, 26.97], [0.01, 8.01, 27.48], [-1.61, 6.27, 27.94], [-0.22, 4.12, 27.94], [4.5, 1.91, 28.43], [2.81, 10.14, 28.75], [1.26, 8.27, 29.54], [2.89, 6.5, 29.87], [1.66, 4.37, 29.8], [3.4, 2.77, 30.37], [1.57, 0.65, 30.61], [0.11, 5.02, 41.48], [0.11, 6.76, 39.18], [-1.38, 5.88, 36.92], [0.06, 4.99, 34.65], [0.14, 6.77, 32.38], [1.61, 2.39, 41.48], [1.61, 4.13, 39.18], [0.11, 3.25, 36.92], [1.6, 2.42, 34.65], [1.47, 4.25, 32.39], [3.1, 5.02, 41.48], [3.1, 6.76, 39.18], [1.61, 5.88, 36.92], [3.09, 5.0, 34.64], [3.26, 6.73, 32.29], [4.6, 2.39, 41.48], [4.6, 4.13, 39.18], [3.1, 3.25, 36.92], [4.61, 2.36, 34.65], [4.57, 4.12, 32.25], [-2.88, 10.27, 41.48], [0.11, 1.51, 39.18], [4.6, 0.62, 36.92], [-2.85, 10.26, 34.64], [0.01, 1.58, 32.36], [0.11, 10.27, 41.48], [3.1, 1.51, 39.18], [1.61, 0.62, 36.92], [0.12, 10.21, 34.68], [3.21, 1.41, 32.49], [1.61, 7.65, 41.48], [1.61, 9.39, 39.18], [0.11, 8.51, 36.92], [1.66, 7.58, 34.66], [1.66, 9.28, 32.41], [-1.38, 7.65, 41.48], [-1.38, 9.39, 39.18], [3.1, 8.51, 36.92], [-1.39, 7.63, 34.65], [-1.34, 9.22, 32.32]], "relaxed_positions_A": [[-0.16, 9.8, 7.27], [-2.03, 8.37, 6.52], [-0.58, 6.46, 7.59], [4.46, 4.09, 6.99], [-0.44, 2.61, 8.32], [4.72, 0.37, 8.48], [3.06, 8.79, 8.65], [1.51, 6.95, 9.16], [3.28, 4.88, 9.2], [1.34, 2.98, 9.86], [2.84, 0.86, 10.33], [-1.53, 9.17, 10.6], [0.04, 7.38, 11.03], [-1.34, 5.42, 11.42], [0.0, 3.46, 11.82], [4.49, 1.62, 12.31], [2.99, 9.99, 12.6], [1.31, 8.0, 12.99], [2.99, 6.01, 13.38], [1.5, 3.86, 13.68], [2.99, 2.03, 14.16], [1.68, 0.04, 14.55], [0.0, 8.56, 14.94], [-1.5, 6.73, 15.43], [0.0, 4.58, 15.72], [4.3, 2.59, 16.11], [0.0, 0.6, 16.5], [1.5, 8.97, 16.79], [2.99, 7.14, 17.28], [1.68, 5.15, 17.67], [2.99, 3.16, 18.06], [1.5, 1.32, 18.54], [0.0, 9.69, 18.84], [-1.68, 7.7, 19.23], [0.0, 5.71, 19.62], [4.49, 3.56, 19.91], [0.0, 1.73, 20.39], [1.68, 10.25, 20.78], [2.99, 8.26, 21.17], [1.5, 6.43, 21.66], [2.99, 4.28, 21.95], [1.31, 2.29, 22.34], [2.99, 0.3, 22.73], [-1.5, 8.67, 23.03], [0.0, 6.83, 23.51], [-1.31, 4.84, 23.9], [0.0, 2.85, 24.29], [4.49, 1.02, 24.78], [2.99, 9.39, 25.07], [1.28, 7.41, 25.5], [3.01, 5.46, 25.83], [1.52, 3.3, 26.11], [2.97, 1.45, 26.62], [-1.32, 9.97, 27.01], [-0.01, 7.99, 27.48], [-1.64, 6.26, 27.94], [-0.23, 4.12, 27.92], [4.5, 1.88, 28.43], [2.79, 10.13, 28.84], [1.23, 8.23, 29.54], [2.9, 6.48, 29.91], [1.68, 4.33, 29.79], [3.52, 2.86, 30.38], [1.57, 0.62, 30.71], [0.13, 5.04, 41.45], [0.13, 6.78, 39.15], [-1.36, 5.9, 36.9], [0.07, 5.01, 34.65], [0.16, 6.78, 32.37], [1.63, 2.41, 41.45], [1.63, 4.16, 39.15], [0.13, 3.27, 36.9], [1.62, 2.42, 34.62], [1.49, 4.29, 32.4], [3.12, 5.04, 41.45], [3.12, 6.78, 39.15], [1.63, 5.9, 36.9], [3.1, 4.99, 34.64], [3.25, 6.73, 32.32], [4.62, 2.41, 41.45], [4.62, 4.16, 39.15], [3.12, 3.27, 36.9], [4.62, 2.41, 34.67], [4.6, 4.19, 32.24], [-2.86, 10.29, 41.45], [0.13, 1.53, 39.15], [4.62, 0.64, 36.9], [-2.84, 10.3, 34.62], [0.0, 1.65, 32.37], [0.13, 10.29, 41.45], [3.12, 1.53, 39.15], [1.63, 0.64, 36.9], [0.13, 10.23, 34.66], [3.26, 1.44, 32.47], [1.63, 7.67, 41.45], [1.63, 9.41, 39.15], [0.13, 8.53, 36.9], [1.67, 7.58, 34.66], [1.66, 9.28, 32.45], [-1.36, 7.67, 41.45], [-1.36, 9.41, 39.15], [3.12, 8.53, 36.9], [-1.37, 7.63, 34.67], [-1.33, 9.19, 32.36]], "largest_force_eV_per_A": 0.027}, "notes_on_the_results": {"known_limit": "Against measurements of liquid metals on crystals with a gap, this method's works of separation did worse than predicting no change. They are those of ideal, clean faces, and can be many times the measured ones, above all on diamond, SiC and nitrides. Our DFT code often warns that a k-mesh, which is shifted off Γ, lacks the crystal's symmetry. For 107 bulk crystals with that warning, the HSE06 gaps were within 0.1 eV of VASP's. Its effect on the slabs is untested. "}, "run_times": ["structure search with the learned potential PET-MAD and D3 (104 atoms): 182 s on 16 vCPUs (Intel Xeon).", "r²SCAN+rVV10 potentials and edges of a bulk crystal in our DFT code (8 atoms): 7 s on 16 vCPUs (Intel Xeon).", "HSE06 band edges of a bulk crystal in our DFT code (8 atoms): 15 s on 16 vCPUs (AMD EPYC).", "r²SCAN+rVV10 relaxation of a slab in our DFT code, 5 runs (40 to 104 atoms): 53 to 882 s each on 16 vCPUs (AMD EPYC, Intel Xeon).", "r²SCAN+rVV10 single point of a slab in our DFT code, 5 runs (40 to 104 atoms): 32 to 552 s each on 16 vCPUs (Intel Xeon)."]}